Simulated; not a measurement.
{"series": "Ag clusters on bare MgO(100)", "what_changes": "the number of atoms", "about": "These values are gathered from the members' own records, and the series may have further members that aren't given here. A pair of members is compared in the methods that have both. The methods disagree on it if two put it in opposite orders, each by more than any stated margin, and it's otherwise too close to tell if one is within that margin. Signs are counted likewise. A percentage is null where the mean size is within the margin. Agreement between methods doesn't show that they're right.", "quantities": [{"quantity": "heaped less flat, for the whole cluster (positive if flat is lower), in eV", "methods_and_checks": ["Slab DFT in our DFT code, on the lowest flat and heaped clusters that a search with learned potentials and DFT found. Each semilocal method relaxed those, and any hybrid's or VASP's values are single points. A positive binding is a gain. One that breaks or much stretches a bond of the slab counts as reacted, and is used only where no other was found, or where most clusters react. A cluster is heaped if an atom sits on top of others, or stands over 1.2 Å above one and clearly further from the slab, so an upright one counts. Any other is called flat, and can be tilted, puckered or even three-dimensional. Either may be a saddle. This method missed our own marks against measurements. In r²SCAN+rVV10, dimers' binding on metals had a median error of 47% (0.09 eV; always guessing the measured median gives 34%), too strong in 6 of 14, with the right sign in 10 of 11 changes over 0.1 eV. Lone atoms' binding, nearly all on metals, had a median error of 26% (0.53 eV; always guessing the measured median gives 15%), too strong in 21 of 26, with the right sign in 48 of 62 changes over 0.1 eV. Whether the flat cluster of six is the lower gave the observed wetting in 50 of 59 pairs, and wrongly said 'wets' in 9 and 'does not wet' in 0, while guessing that metals alone are wetted gets 50. No nitride, silica or passivated face was among these. The search can miss a form's lowest cluster, and the slab, its mesh or a sheet's cell can be too small. A search of twice the effort from another seed, on 25 random pairs whose surface mostly stays intact, ended over 0.1 eV lower for 8 of 129 structures and as much higher for 1 (by at most 1.2 eV, or 11% of that one's binding against free atoms). It found 6 forms that the first hadn't, and missed 3. With a denser mesh (and a metal one layer thicker) or a wider sheet, the binding per atom of 12 clusters of four against free atoms moved by at most 0.09 eV (2%). Heaped less flat moved by at most 0.11 eV (10% of its mean size), but for one case whose new search missed the lowest heap, by 2.0 eV."], "members": [{"member": "2 atoms", "r²SCAN+rVV10": -0.11, "PBEsol": -0.2, "rev-vdW-DF2": -0.18, "HSE06+D3(BJ)": -0.04}, {"member": "3 atoms", "note": "Its flat form's atoms differ in height by 1.2 Å, so that form isn't a level layer.", "r²SCAN+rVV10": -0.18, "PBEsol": -0.22, "rev-vdW-DF2": -0.11}, {"member": "4 atoms", "r²SCAN+rVV10": 0.0, "PBEsol": -0.11, "rev-vdW-DF2": -0.07, "HSE06+D3(BJ)": 0.16}, {"member": "5 atoms", "r²SCAN+rVV10": 0.1, "PBEsol": -0.07, "rev-vdW-DF2": 0.02}, {"member": "6 atoms", "r²SCAN+rVV10": 0.04, "PBEsol": 0.01, "rev-vdW-DF2": 0.07, "HSE06+D3(BJ)": 0.13}], "agreement": {"margin": 0.05, "all methods": {"on_each_member's_sign": {"agree": 1, "disagree": 2, "too_close_to_tell": 2}, "on_each_pair's_order": {"agree": 5, "disagree": 2, "too_close_to_tell": 3}}, "PBEsol against r²SCAN+rVV10": {"on_each_member's_sign": {"agree": 2, "disagree": 1, "too_close_to_tell": 2}, "on_each_pair's_order": {"agree": 6, "disagree": 1, "too_close_to_tell": 3}, "mean_difference": -0.088, "mean_absolute_difference_as_percent_of_the_mean_size": 102.3, "mean_absolute_difference_in_changes_between_members_as_percent_of_their_mean_size": 49.3}, "rev-vdW-DF2 against r²SCAN+rVV10": {"on_each_member's_sign": {"agree": 2, "disagree": 0, "too_close_to_tell": 3}, "on_each_pair's_order": {"agree": 6, "disagree": 1, "too_close_to_tell": 3}, "mean_difference": -0.024, "mean_absolute_difference_as_percent_of_the_mean_size": 74.4, "mean_absolute_difference_in_changes_between_members_as_percent_of_their_mean_size": 56.3}, "HSE06+D3(BJ) against r²SCAN+rVV10": {"on_each_member's_sign": {"agree": 0, "disagree": 0, "too_close_to_tell": 3}, "on_each_pair's_order": {"agree": 2, "disagree": 0, "too_close_to_tell": 1}, "mean_difference": 0.107, "mean_absolute_difference_as_percent_of_the_mean_size": null, "mean_absolute_difference_in_changes_between_members_as_percent_of_their_mean_size": 60.0}}}, {"quantity": "binding of the last atom, against a lone adatom, in eV", "methods_and_checks": ["Slab DFT in our DFT code, on the lowest flat and heaped clusters that a search with learned potentials and DFT found. Each semilocal method relaxed those, and any hybrid's or VASP's values are single points. A positive binding is a gain. One that breaks or much stretches a bond of the slab counts as reacted, and is used only where no other was found, or where most clusters react. A cluster is heaped if an atom sits on top of others, or stands over 1.2 Å above one and clearly further from the slab, so an upright one counts. Any other is called flat, and can be tilted, puckered or even three-dimensional. Either may be a saddle. This method missed our own marks against measurements. In r²SCAN+rVV10, dimers' binding on metals had a median error of 47% (0.09 eV; always guessing the measured median gives 34%), too strong in 6 of 14, with the right sign in 10 of 11 changes over 0.1 eV. Lone atoms' binding, nearly all on metals, had a median error of 26% (0.53 eV; always guessing the measured median gives 15%), too strong in 21 of 26, with the right sign in 48 of 62 changes over 0.1 eV. Whether the flat cluster of six is the lower gave the observed wetting in 50 of 59 pairs, and wrongly said 'wets' in 9 and 'does not wet' in 0, while guessing that metals alone are wetted gets 50. No nitride, silica or passivated face was among these. The search can miss a form's lowest cluster, and the slab, its mesh or a sheet's cell can be too small. A search of twice the effort from another seed, on 25 random pairs whose surface mostly stays intact, ended over 0.1 eV lower for 8 of 129 structures and as much higher for 1 (by at most 1.2 eV, or 11% of that one's binding against free atoms). It found 6 forms that the first hadn't, and missed 3. With a denser mesh (and a metal one layer thicker) or a wider sheet, the binding per atom of 12 clusters of four against free atoms moved by at most 0.09 eV (2%). Heaped less flat moved by at most 0.11 eV (10% of its mean size), but for one case whose new search missed the lowest heap, by 2.0 eV."], "members": [{"member": "2 atoms", "r²SCAN+rVV10": 1.41, "PBEsol": 1.67, "rev-vdW-DF2": 1.55, "HSE06+D3(BJ)": 1.35}, {"member": "3 atoms", "note": "Its flat form's atoms differ in height by 1.2 Å, so that form isn't a level layer.", "r²SCAN+rVV10": 0.89, "PBEsol": 0.9, "rev-vdW-DF2": 0.7}, {"member": "4 atoms", "r²SCAN+rVV10": 1.55, "PBEsol": 1.74, "rev-vdW-DF2": 1.59}, {"member": "5 atoms", "r²SCAN+rVV10": 1.41, "PBEsol": 1.39, "rev-vdW-DF2": 1.19}, {"member": "6 atoms", "r²SCAN+rVV10": 1.99, "PBEsol": 2.01, "rev-vdW-DF2": 1.91}], "agreement": {"margin": 0.05, "all methods": {"on_each_member's_sign": {"agree": 5, "disagree": 0}, "on_each_pair's_order": {"agree": 8, "disagree": 0, "too_close_to_tell": 2}}, "PBEsol against r²SCAN+rVV10": {"on_each_member's_sign": {"agree": 5, "disagree": 0}, "on_each_pair's_order": {"agree": 9, "disagree": 0, "too_close_to_tell": 1}, "mean_difference": 0.092, "mean_absolute_difference_as_percent_of_the_mean_size": 6.9, "mean_absolute_difference_in_changes_between_members_as_percent_of_their_mean_size": 31.6}, "rev-vdW-DF2 against r²SCAN+rVV10": {"on_each_member's_sign": {"agree": 5, "disagree": 0}, "on_each_pair's_order": {"agree": 8, "disagree": 0, "too_close_to_tell": 2}, "mean_difference": -0.062, "mean_absolute_difference_as_percent_of_the_mean_size": 9.2, "mean_absolute_difference_in_changes_between_members_as_percent_of_their_mean_size": 40.6}}}, {"quantity": "energy per atom over the bulk metal, in eV", "methods_and_checks": ["Slab DFT in our DFT code, on the lowest flat and heaped clusters that a search with learned potentials and DFT found. Each semilocal method relaxed those, and any hybrid's or VASP's values are single points. A positive binding is a gain. One that breaks or much stretches a bond of the slab counts as reacted, and is used only where no other was found, or where most clusters react. A cluster is heaped if an atom sits on top of others, or stands over 1.2 Å above one and clearly further from the slab, so an upright one counts. Any other is called flat, and can be tilted, puckered or even three-dimensional. Either may be a saddle. This method missed our own marks against measurements. In r²SCAN+rVV10, dimers' binding on metals had a median error of 47% (0.09 eV; always guessing the measured median gives 34%), too strong in 6 of 14, with the right sign in 10 of 11 changes over 0.1 eV. Lone atoms' binding, nearly all on metals, had a median error of 26% (0.53 eV; always guessing the measured median gives 15%), too strong in 21 of 26, with the right sign in 48 of 62 changes over 0.1 eV. Whether the flat cluster of six is the lower gave the observed wetting in 50 of 59 pairs, and wrongly said 'wets' in 9 and 'does not wet' in 0, while guessing that metals alone are wetted gets 50. No nitride, silica or passivated face was among these. The search can miss a form's lowest cluster, and the slab, its mesh or a sheet's cell can be too small. A search of twice the effort from another seed, on 25 random pairs whose surface mostly stays intact, ended over 0.1 eV lower for 8 of 129 structures and as much higher for 1 (by at most 1.2 eV, or 11% of that one's binding against free atoms). It found 6 forms that the first hadn't, and missed 3. With a denser mesh (and a metal one layer thicker) or a wider sheet, the binding per atom of 12 clusters of four against free atoms moved by at most 0.09 eV (2%). Heaped less flat moved by at most 0.11 eV (10% of its mean size), but for one case whose new search missed the lowest heap, by 2.0 eV."], "members": [{"member": "2 atoms", "r²SCAN+rVV10": 1.71, "PBEsol": 1.63, "rev-vdW-DF2": 1.42}, {"member": "3 atoms", "note": "Its flat form's atoms differ in height by 1.2 Å, so that form isn't a level layer.", "r²SCAN+rVV10": 1.65, "PBEsol": 1.6, "rev-vdW-DF2": 1.45}, {"member": "4 atoms", "r²SCAN+rVV10": 1.46, "PBEsol": 1.38, "rev-vdW-DF2": 1.24}, {"member": "5 atoms", "r²SCAN+rVV10": 1.37, "PBEsol": 1.32, "rev-vdW-DF2": 1.19}, {"member": "6 atoms", "r²SCAN+rVV10": 1.21, "PBEsol": 1.17, "rev-vdW-DF2": 1.04}], "agreement": {"margin": 0.04, "all methods": {"on_each_member's_sign": {"agree": 5, "disagree": 0}, "on_each_pair's_order": {"agree": 9, "disagree": 0, "too_close_to_tell": 1}}, "PBEsol against r²SCAN+rVV10": {"on_each_member's_sign": {"agree": 5, "disagree": 0}, "on_each_pair's_order": {"agree": 9, "disagree": 0, "too_close_to_tell": 1}, "mean_difference": -0.06, "mean_absolute_difference_as_percent_of_the_mean_size": 4.1, "mean_absolute_difference_in_changes_between_members_as_percent_of_their_mean_size": 8.6}, "rev-vdW-DF2 against r²SCAN+rVV10": {"on_each_member's_sign": {"agree": 5, "disagree": 0}, "on_each_pair's_order": {"agree": 9, "disagree": 0, "too_close_to_tell": 1}, "mean_difference": -0.212, "mean_absolute_difference_as_percent_of_the_mean_size": 14.3, "mean_absolute_difference_in_changes_between_members_as_percent_of_their_mean_size": 21.9}}}]}